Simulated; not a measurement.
{"material": "R-3m LiCoO₂(10-14) on P3m1 CuScS₂(11-20)", "family": "junctions of semiconductors and insulators", "design": {"substrate": "CuScS2", "film": "LiCoO2", "fit": 1}, "method": "One abrupt interface between two stoichiometric slabs in vacuum, at 0 K, with the film strained to the substrate. Indices are on the axes of each space group's standard setting. Each crystal was relaxed beforehand in r²SCAN+rVV10 in VASP. The learned potential PET-MAD ranked its faces and endings, and with D3 chose the arrangement, and but for magnetic metals and some other magnets set the film's thinning and inner displacements and each slab's far face, which DFT holds as they are. r²SCAN+rVV10 in our DFT code (PAW, 480 eV, dipole correction) relaxed up to 6 Å on each side of the interface, and the same atoms of each slab alone, for up to three pairs of endings. The values are those of the pair with the highest work of separation less the cost of its two cuts, which is the potential's less what the bare slabs gain in DFT. Band edges are those of the unstrained bulk crystals in HSE06, plus any spin–orbit shift from r²SCAN in VASP, lined up by the atoms' potentials in each slab's middle, and followed to the interface along any field there.", "check_against_measurements": {"summary": "The valence offsets were compared with published measurements on 103 pairs, whatever face was measured, and the conduction offsets on 40, many of them derived from measured gaps. They were 0.91 and 0.93 eV off (root mean square). Half of the valence offsets were within 0.38 eV, but 19 missed by over 1 eV, and the worst by 3.9 eV. Sorted afterwards, those with a face that is said to be made neutral by a partly filled plane, or with a warning of a field, did no better than predicting no change, and those with a gap of over 6 eV were about 1.2 eV off. The work and the dipole are unchecked. About a fifth of the library was added after this comparison: most of its magnets, ordered alloys and semimetals, every crystal of over 24 atoms, and those with Pr, Nd or a noble gas.", "properties": {"valence offset": {"bar": "missed, with a mean error in a change of 0.92 eV, against a bar of 0.35 and 1.76 for predicting no change", "least_change_taken_as_resolved": "0.95 eV"}, "conduction offset": {"bar": "missed, with a mean error in a change of 0.70 eV, against a bar of 0.35 and 1.42 for predicting no change", "least_change_taken_as_resolved": "0.95 eV"}}}, "known_limit": "Our DFT code often warns that a k-mesh, which is shifted off Γ, lacks the crystal's symmetry. For 107 bulk crystals with that warning, the HSE06 gaps were within 0.1 eV of VASP's. Its effect on the slabs is untested.", "warnings": ["LiCoO₂ is taken to have no magnetic order, and so has no spin here, whether or not r²SCAN would give it a moment.", "Nothing tests how far the two crystals would react in time, or whether this interface could be grown. Other faces, endings or oxygen contents can give very different values."], "substrate": {"formula": "CuScS2", "space_group": "P3m1", "lattice_lengths_A": [3.725, 3.725, 5.982], "face": "(11-20)", "cells_in_the_ending": 1, "outer_planes_before_relaxing": "CuScS₂, CuScS₂ at 1.9 Å", "on_the_relaxed_bare_face": "each element's outermost atom lies at a depth of 0.0 Å for S, 0.4 Å for Sc and 0.6 Å for Cu", "hse06_gap_eV": 1.85, "r2scan_rvv10_gap_without_spin_orbit_coupling_eV": 1.05, "spin_orbit_coupling_included": true, "bare_ionisation_energy_eV": 5.45, "bare_electron_affinity_eV": 3.6}, "film": {"formula": "LiCoO2", "space_group": "R-3m", "lattice_lengths_A": [2.803, 2.803, 13.86], "face": "(10-14)", "cells_in_the_ending": 1, "outer_planes_before_relaxing": "LiCoO₂, LiCoO₂ at 2.1 Å", "on_the_relaxed_bare_face": "each element's outermost atom lies at a depth of 0.0 Å for O, 0.0 Å for Li and 0.1 Å for Co", "note": "The lattice lengths are the unstrained crystal's, and the bare levels the strained film's.", "hse06_gap_eV": 4.25, "r2scan_rvv10_gap_without_spin_orbit_coupling_eV": 1.92, "spin_orbit_coupling_included": false, "bare_ionisation_energy_eV": 6.31, "bare_electron_affinity_eV": 2.06}, "fit": "5 cells of LiCoO₂(10-14) on 2 of CuScS₂(11-20), with [3-2-1-1] along [1-100], in 77.2 Å² and 276 atoms; the film is strained by +2.4% and −4.7% in the plane and +0.9% along its normal", "values": {"valence_offset_eV": -1.77, "conduction_offset_eV": 0.64, "work_of_separation_J_per_m2": 0.95, "shortest_distance_across_A": 2.06, "interface_dipole_eV": -0.91, "alignment": "straddling (type I), with the lower conduction edge in CuScS₂ and the higher valence edge in CuScS₂"}, "standard_errors": {}, "definitions": {"valence_offset_eV": "The film's valence edge less the substrate's.", "conduction_offset_eV": "The film's conduction edge less the substrate's.", "work_of_separation_J_per_m2": "The energy to part the interface into two relaxed slabs, with the film still strained.", "shortest_distance_across_A": "The shortest distance between an atom of the substrate and one of the film.", "interface_dipole_eV": "How far joining raises the film's levels against the substrate's, from where a common vacuum level puts them."}, "search": ["the learned potential PET-MAD, with D3's dispersion, relaxed 32 placings, and has a work of separation of 0.99 J/m² for this one", "CuScS₂ ends, before relaxing and in one cell of its face, in CuScS₂, CuScS₂ at 1.9 Å", "LiCoO₂ ends, before relaxing and in one cell of its face, in LiCoO₂, LiCoO₂ at 2.1 Å"], "other_endings": [], "bonding": "shortest distance across 2.06 Å (O–Sc, the film's atom first); contacts within 1.17 times their covalent radii and 0.7 Å of both atoms' shortest: O–Sc 5.2 per nm² at 2.06–2.49 Å, Co–S 3.9 per nm² at 2.31–2.48 Å, Co–Sc 2.6 per nm² at 2.62–2.67 Å, Li–S 1.3 per nm² at 2.64 Å, Li–Sc 2.6 per nm² at 2.71–2.84 Å, Li–Cu 1.3 per nm² at 2.85 Å, Co–Cu 1.3 per nm² at 2.89 Å", "structure": {"cell_A": [[0.0, 6.451, 0.0], [-11.965, 0.0, 0.0], [0.0, 0.0, 53.76]], "symbols": "Cu Sc S S Cu Sc S S Cu Sc S S Cu Sc S S Cu Sc S S Cu Sc S S Cu Sc S S Cu Sc S S Cu Sc S S Cu Sc S S Cu Sc S S Cu Sc S S Cu Sc S S Cu Sc S S Cu Sc S S Cu Sc S S Cu Sc S S Cu Sc S S Cu Sc S S Cu Sc S S Cu Sc S S Cu Sc S S Cu Sc S S Cu Sc S S O Li Co O O Li Co O O Li Co O O Li Co O O Li Co O O Li Co O O Li Co O O Li Co O O Li Co O O Li Co O O Li Co O O Li Co O O Li Co O O Li Co O O Li Co O O Li Co O O Li Co O O Li Co O O Li Co O O Li Co O O Li Co O O Li Co O O Li Co O O Li Co O O Li Co O O Li Co O O Li Co O O Li Co O O Li Co O O Li Co O O Li Co O O Li Co O O Li Co O O Li Co O O Li Co O O Li Co O O Li Co O O Li Co O O Li Co O O Li Co O O Li Co O O Li Co O O Li Co O O Li Co O O Li Co O", "substrate_atoms": 96, "positions_from_the_learned_potential_A": [[-11.73, 3.69, 8.05], [-2.44, 1.04, 7.84], [-3.74, 3.06, 7.39], [-1.03, 5.47, 7.46], [-0.11, 6.39, 9.34], [-2.48, 4.26, 9.22], [-3.84, 6.4, 9.47], [-0.86, 2.17, 9.38], [-0.04, 3.25, 11.27], [-2.45, 1.07, 11.32], [-3.77, 3.23, 11.24], [-0.93, 5.38, 11.27], [-0.07, 0.0, 13.11], [-2.45, 4.3, 13.11], [-3.8, 0.0, 13.11], [-0.9, 2.15, 13.11], [-0.07, 3.23, 14.98], [-2.45, 1.08, 14.98], [-3.8, 3.23, 14.98], [-0.9, 5.38, 14.98], [-0.07, 0.0, 16.84], [-2.45, 4.3, 16.84], [-3.8, 0.0, 16.84], [-0.9, 2.15, 16.84], [-0.07, 3.23, 18.7], [-2.45, 1.08, 18.7], [-3.8, 3.23, 18.7], [-0.9, 5.38, 18.7], [-0.07, 0.0, 20.56], [-2.45, 4.3, 20.56], [-3.8, 0.0, 20.56], [-0.9, 2.15, 20.56], [-0.07, 3.23, 22.43], [-2.45, 1.08, 22.43], [-3.8, 3.23, 22.43], [-0.9, 5.38, 22.43], [-0.06, 6.42, 24.31], [-2.48, 4.27, 24.32], [-3.81, 6.41, 24.26], [-0.91, 2.12, 24.24], [-0.04, 3.12, 26.13], [-2.42, 1.03, 26.13], [-3.77, 3.18, 26.24], [-0.91, 5.27, 26.15], [-11.72, 0.32, 27.27], [-2.33, 4.17, 28.14], [-3.65, 6.23, 27.95], [-1.0, 2.06, 27.88], [-5.75, 3.69, 8.05], [-8.43, 1.04, 7.84], [-9.72, 3.06, 7.39], [-7.01, 5.47, 7.46], [-6.09, 6.39, 9.34], [-8.47, 4.26, 9.22], [-9.82, 6.4, 9.47], [-6.84, 2.17, 9.38], [-6.02, 3.25, 11.27], [-8.43, 1.07, 11.32], [-9.75, 3.23, 11.24], [-6.91, 5.38, 11.27], [-6.05, 0.0, 13.11], [-8.44, 4.3, 13.11], [-9.78, 0.0, 13.11], [-6.88, 2.15, 13.11], [-6.05, 3.23, 14.98], [-8.44, 1.08, 14.98], [-9.78, 3.23, 14.98], [-6.88, 5.38, 14.98], [-6.05, 0.0, 16.84], [-8.44, 4.3, 16.84], [-9.78, 0.0, 16.84], [-6.88, 2.15, 16.84], [-6.05, 3.23, 18.7], [-8.44, 1.08, 18.7], [-9.78, 3.23, 18.7], [-6.88, 5.38, 18.7], [-6.05, 0.0, 20.56], [-8.44, 4.3, 20.56], [-9.78, 0.0, 20.56], [-6.88, 2.15, 20.56], [-6.05, 3.23, 22.43], [-8.44, 1.08, 22.43], [-9.78, 3.23, 22.43], [-6.88, 5.38, 22.43], [-6.05, 0.01, 24.3], [-8.44, 4.32, 24.29], [-9.78, 0.01, 24.26], [-6.87, 2.18, 24.28], [-6.01, 3.3, 26.15], [-8.45, 1.15, 26.12], [-9.77, 3.31, 26.16], [-6.92, 5.42, 26.17], [-5.72, 0.35, 27.48], [-8.43, 4.26, 28.13], [-9.7, 0.2, 28.05], [-6.93, 2.17, 27.91], [-5.82, 2.72, 46.36], [-6.44, 0.67, 46.37], [-7.6, 3.19, 46.25], [-7.03, 5.02, 46.22], [-7.62, 3.31, 44.42], [-5.83, 2.47, 44.34], [-7.03, 5.1, 44.3], [-4.04, 1.75, 44.18], [-7.04, 5.17, 42.36], [-7.64, 3.12, 42.27], [-6.45, 0.54, 42.27], [-5.85, 2.36, 42.18], [-6.43, 0.64, 40.36], [-7.04, 5.04, 40.27], [-5.84, 2.46, 40.27], [-5.25, 4.28, 40.18], [-5.83, 2.56, 38.35], [-6.43, 0.51, 38.26], [-7.63, 3.09, 38.26], [-7.04, 4.91, 38.17], [-7.62, 3.19, 36.34], [-5.83, 2.43, 36.25], [-7.02, 5.01, 36.25], [-6.43, 0.38, 36.16], [-7.02, 5.09, 34.34], [-7.65, 3.0, 34.28], [-6.44, 0.46, 34.26], [-5.86, 2.28, 34.17], [-6.45, 0.54, 32.38], [-7.06, 4.86, 32.27], [-5.86, 2.34, 32.24], [-5.26, 4.12, 32.07], [-5.79, 2.37, 30.38], [-6.41, 0.39, 30.2], [-7.57, 2.76, 30.07], [-7.15, 4.65, 29.84], [-3.42, 4.01, 46.36], [-4.04, 1.96, 46.37], [-5.2, 4.48, 46.25], [-4.63, 6.31, 46.22], [-5.23, 4.6, 44.42], [-3.43, 3.76, 44.34], [-4.64, 6.39, 44.3], [-1.65, 3.04, 44.18], [-4.65, 0.01, 42.36], [-5.25, 4.41, 42.27], [-4.05, 1.83, 42.27], [-3.46, 3.65, 42.18], [-4.04, 1.93, 40.36], [-4.65, 6.33, 40.27], [-3.45, 3.75, 40.27], [-2.86, 5.57, 40.18], [-3.44, 3.85, 38.35], [-4.04, 1.8, 38.26], [-5.24, 4.38, 38.26], [-4.64, 6.2, 38.17], [-5.22, 4.48, 36.34], [-3.43, 3.72, 36.25], [-4.63, 6.3, 36.25], [-4.04, 1.67, 36.16], [-4.63, 6.39, 34.34], [-5.25, 4.3, 34.3], [-4.05, 1.75, 34.25], [-3.46, 3.57, 34.08], [-4.07, 1.82, 32.35], [-4.67, 6.25, 32.24], [-3.46, 3.61, 32.17], [-2.86, 5.4, 32.06], [-3.47, 3.76, 30.1], [-4.07, 1.56, 30.04], [-5.32, 4.25, 30.22], [-4.8, 6.04, 30.37], [-1.03, 5.3, 46.36], [-1.65, 3.25, 46.37], [-2.81, 5.77, 46.25], [-2.24, 1.15, 46.22], [-2.84, 5.89, 44.42], [-1.04, 5.05, 44.34], [-2.25, 1.23, 44.3], [-11.22, 4.33, 44.18], [-2.25, 1.3, 42.36], [-2.86, 5.7, 42.27], [-1.66, 3.12, 42.27], [-1.07, 4.94, 42.18], [-1.65, 3.22, 40.36], [-2.25, 1.17, 40.27], [-1.06, 5.04, 40.27], [-0.46, 0.41, 40.18], [-1.04, 5.14, 38.35], [-1.65, 3.09, 38.26], [-2.84, 5.67, 38.26], [-2.25, 1.04, 38.17], [-2.83, 5.77, 36.34], [-1.04, 5.01, 36.25], [-2.24, 1.14, 36.25], [-1.64, 2.96, 36.16], [-2.24, 1.22, 34.33], [-2.86, 5.59, 34.22], [-1.65, 3.03, 34.22], [-1.06, 4.84, 34.07], [-1.67, 3.08, 32.3], [-2.3, 1.01, 32.26], [-1.07, 4.87, 32.15], [-0.49, 0.2, 32.1], [-1.16, 4.99, 30.07], [-1.6, 2.69, 30.42], [-3.0, 5.68, 30.16], [-2.3, 0.93, 30.35], [-10.6, 0.14, 46.36], [-11.22, 4.54, 46.37], [-0.42, 0.61, 46.25], [-11.81, 2.44, 46.22], [-0.44, 0.73, 44.42], [-10.61, 6.34, 44.34], [-11.82, 2.52, 44.3], [-8.83, 5.62, 44.18], [-11.83, 2.59, 42.36], [-0.46, 0.54, 42.27], [-11.23, 4.41, 42.27], [-10.64, 6.23, 42.18], [-11.22, 4.51, 40.36], [-11.82, 2.46, 40.27], [-10.63, 6.33, 40.27], [-10.03, 1.7, 40.18], [-10.61, 6.43, 38.35], [-11.22, 4.38, 38.26], [-0.45, 0.51, 38.26], [-11.82, 2.33, 38.17], [-0.44, 0.61, 36.34], [-10.61, 6.3, 36.25], [-11.81, 2.43, 36.25], [-11.22, 4.25, 36.16], [-11.82, 2.5, 34.33], [-0.46, 0.43, 34.28], [-11.23, 4.32, 34.24], [-10.64, 6.14, 34.2], [-11.21, 4.38, 32.32], [-11.78, 2.35, 32.23], [-10.65, 6.2, 32.27], [-10.02, 1.57, 32.09], [-10.67, 6.19, 30.44], [-11.23, 4.03, 30.05], [-0.52, 0.4, 30.27], [-11.75, 2.11, 30.33], [-8.21, 1.43, 46.36], [-8.83, 5.83, 46.37], [-9.99, 1.9, 46.25], [-9.42, 3.73, 46.22], [-10.02, 2.02, 44.42], [-8.22, 1.18, 44.34], [-9.42, 3.81, 44.3], [-6.44, 0.46, 44.18], [-9.43, 3.88, 42.36], [-10.04, 1.83, 42.27], [-8.84, 5.7, 42.27], [-8.25, 1.07, 42.18], [-8.83, 5.8, 40.36], [-9.43, 3.75, 40.27], [-8.23, 1.17, 40.27], [-7.64, 2.99, 40.18], [-8.22, 1.27, 38.35], [-8.83, 5.67, 38.26], [-10.02, 1.8, 38.26], [-9.43, 3.62, 38.17], [-10.01, 1.9, 36.34], [-8.22, 1.14, 36.25], [-9.42, 3.72, 36.25], [-8.82, 5.54, 36.16], [-9.42, 3.8, 34.34], [-10.03, 1.71, 34.28], [-8.83, 5.61, 34.26], [-8.25, 0.99, 34.18], [-8.83, 5.7, 32.36], [-9.45, 3.55, 32.21], [-8.24, 1.06, 32.25], [-7.67, 2.89, 32.03], [-8.18, 1.01, 30.38], [-8.8, 5.61, 30.45], [-10.0, 1.46, 30.13], [-9.38, 3.32, 29.71]], "relaxed_positions_A": [[-11.73, 3.69, 8.05], [-2.44, 1.04, 7.84], [-3.74, 3.06, 7.39], [-1.03, 5.47, 7.46], [-0.11, 6.39, 9.34], [-2.48, 4.26, 9.22], [-3.84, 6.4, 9.47], [-0.86, 2.17, 9.38], [-0.04, 3.25, 11.27], [-2.45, 1.07, 11.32], [-3.77, 3.23, 11.24], [-0.93, 5.38, 11.27], [-0.07, 0.0, 13.11], [-2.45, 4.3, 13.11], [-3.8, 0.0, 13.11], [-0.9, 2.15, 13.11], [-0.07, 3.23, 14.98], [-2.45, 1.08, 14.98], [-3.8, 3.23, 14.98], [-0.9, 5.38, 14.98], [-0.07, 0.0, 16.84], [-2.45, 4.3, 16.84], [-3.8, 0.0, 16.84], [-0.9, 2.15, 16.84], [-0.07, 3.23, 18.7], [-2.45, 1.08, 18.7], [-3.8, 3.23, 18.7], [-0.9, 5.38, 18.7], [-0.07, 0.0, 20.56], [-2.45, 4.3, 20.56], [-3.8, 0.0, 20.56], [-0.9, 2.15, 20.56], [-0.07, 3.23, 22.43], [-2.45, 1.08, 22.43], [-3.8, 3.23, 22.43], [-0.9, 5.38, 22.43], [-0.07, 6.42, 24.31], [-2.46, 4.27, 24.28], [-3.81, 6.41, 24.27], [-0.9, 2.12, 24.25], [-0.05, 3.12, 26.16], [-2.42, 1.02, 26.13], [-3.77, 3.18, 26.21], [-0.89, 5.27, 26.16], [-11.79, 0.27, 27.45], [-2.34, 4.16, 28.07], [-3.67, 6.22, 27.97], [-1.01, 2.07, 27.9], [-5.75, 3.69, 8.05], [-8.43, 1.04, 7.84], [-9.72, 3.06, 7.39], [-7.01, 5.47, 7.46], [-6.09, 6.39, 9.34], [-8.47, 4.26, 9.22], [-9.82, 6.4, 9.47], [-6.84, 2.17, 9.38], [-6.02, 3.25, 11.27], [-8.43, 1.07, 11.32], [-9.75, 3.23, 11.24], [-6.91, 5.38, 11.27], [-6.05, 0.0, 13.11], [-8.44, 4.3, 13.11], [-9.78, 0.0, 13.11], [-6.88, 2.15, 13.11], [-6.05, 3.23, 14.98], [-8.44, 1.08, 14.98], [-9.78, 3.23, 14.98], [-6.88, 5.38, 14.98], [-6.05, 0.0, 16.84], [-8.44, 4.3, 16.84], [-9.78, 0.0, 16.84], [-6.88, 2.15, 16.84], [-6.05, 3.23, 18.7], [-8.44, 1.08, 18.7], [-9.78, 3.23, 18.7], [-6.88, 5.38, 18.7], [-6.05, 0.0, 20.56], [-8.44, 4.3, 20.56], [-9.78, 0.0, 20.56], [-6.88, 2.15, 20.56], [-6.05, 3.23, 22.43], [-8.44, 1.08, 22.43], [-9.78, 3.23, 22.43], [-6.88, 5.38, 22.43], [-6.07, 0.02, 24.3], [-8.44, 4.33, 24.27], [-9.79, 0.02, 24.27], [-6.87, 2.19, 24.29], [-6.02, 3.31, 26.16], [-8.44, 1.14, 26.12], [-9.78, 3.3, 26.15], [-6.92, 5.42, 26.18], [-5.72, 0.37, 27.46], [-8.47, 4.26, 28.11], [-9.71, 0.2, 28.05], [-6.95, 2.19, 27.92], [-5.8, 2.71, 46.37], [-6.42, 0.66, 46.37], [-7.58, 3.18, 46.25], [-7.01, 5.01, 46.23], [-7.61, 3.3, 44.42], [-5.81, 2.46, 44.34], [-7.02, 5.09, 44.3], [-4.03, 1.74, 44.18], [-7.02, 5.16, 42.37], [-7.63, 3.11, 42.28], [-6.43, 0.53, 42.28], [-5.84, 2.35, 42.19], [-6.42, 0.63, 40.36], [-7.02, 5.03, 40.27], [-5.83, 2.45, 40.27], [-5.23, 4.27, 40.18], [-5.81, 2.55, 38.35], [-6.42, 0.5, 38.26], [-7.61, 3.08, 38.26], [-7.02, 4.9, 38.17], [-7.6, 3.18, 36.35], [-5.81, 2.42, 36.26], [-7.01, 5.0, 36.26], [-6.42, 0.37, 36.17], [-7.01, 5.08, 34.34], [-7.64, 3.0, 34.27], [-6.43, 0.46, 34.26], [-5.84, 2.28, 34.18], [-6.44, 0.54, 32.38], [-7.05, 4.87, 32.29], [-5.85, 2.34, 32.24], [-5.25, 4.12, 32.08], [-5.79, 2.38, 30.38], [-6.41, 0.37, 30.22], [-7.57, 2.76, 30.07], [-7.14, 4.64, 29.85], [-3.41, 4.0, 46.37], [-4.03, 1.95, 46.37], [-5.19, 4.47, 46.25], [-4.62, 6.3, 46.23], [-5.22, 4.59, 44.42], [-3.42, 3.75, 44.34], [-4.62, 6.39, 44.3], [-1.64, 3.03, 44.18], [-4.63, -0.0, 42.37], [-5.24, 4.4, 42.28], [-4.04, 1.82, 42.28], [-3.45, 3.64, 42.19], [-4.03, 1.92, 40.36], [-4.63, 6.32, 40.27], [-3.43, 3.74, 40.27], [-2.84, 5.56, 40.18], [-3.42, 3.84, 38.35], [-4.02, 1.79, 38.26], [-5.22, 4.37, 38.26], [-4.63, 6.19, 38.17], [-5.21, 4.47, 36.35], [-3.42, 3.71, 36.26], [-4.61, 6.29, 36.26], [-4.02, 1.66, 36.17], [-4.62, 6.38, 34.35], [-5.24, 4.3, 34.29], [-4.04, 1.75, 34.25], [-3.45, 3.56, 34.09], [-4.06, 1.82, 32.35], [-4.65, 6.25, 32.26], [-3.45, 3.62, 32.17], [-2.85, 5.39, 32.08], [-3.46, 3.76, 30.11], [-4.05, 1.58, 30.07], [-5.32, 4.26, 30.23], [-4.79, 6.03, 30.39], [-1.02, 5.29, 46.37], [-1.64, 3.24, 46.37], [-2.8, 5.76, 46.25], [-2.22, 1.14, 46.23], [-2.82, 5.88, 44.42], [-1.02, 5.04, 44.34], [-2.23, 1.22, 44.3], [-11.21, 4.32, 44.18], [-2.24, 1.29, 42.37], [-2.84, 5.69, 42.28], [-1.65, 3.11, 42.28], [-1.05, 4.93, 42.19], [-1.63, 3.21, 40.36], [-2.24, 1.16, 40.27], [-1.04, 5.03, 40.27], [-0.45, 0.4, 40.18], [-1.03, 5.13, 38.35], [-1.63, 3.08, 38.26], [-2.83, 5.66, 38.26], [-2.23, 1.03, 38.17], [-2.81, 5.76, 36.35], [-1.03, 5.0, 36.26], [-2.22, 1.13, 36.26], [-1.63, 2.95, 36.17], [-2.23, 1.21, 34.34], [-2.84, 5.6, 34.22], [-1.64, 3.02, 34.23], [-1.05, 4.83, 34.08], [-1.66, 3.08, 32.32], [-2.28, 1.02, 32.26], [-1.06, 4.88, 32.15], [-0.49, 0.21, 32.11], [-1.16, 5.0, 30.1], [-1.59, 2.71, 30.4], [-3.0, 5.68, 30.16], [-2.29, 0.93, 30.35], [-10.59, 0.13, 46.37], [-11.21, 4.53, 46.37], [-0.4, 0.6, 46.25], [-11.8, 2.43, 46.23], [-0.43, 0.72, 44.42], [-10.6, 6.33, 44.34], [-11.8, 2.51, 44.3], [-8.82, 5.61, 44.18], [-11.81, 2.58, 42.37], [-0.45, 0.53, 42.28], [-11.22, 4.4, 42.28], [-10.62, 6.22, 42.19], [-11.2, 4.5, 40.36], [-11.81, 2.45, 40.27], [-10.61, 6.32, 40.27], [-10.02, 1.69, 40.18], [-10.6, 6.42, 38.35], [-11.2, 4.37, 38.26], [-0.43, 0.5, 38.26], [-11.81, 2.32, 38.17], [-0.42, 0.6, 36.35], [-10.6, 6.29, 36.26], [-11.79, 2.42, 36.26], [-11.2, 4.24, 36.17], [-11.81, 2.5, 34.34], [-0.44, 0.43, 34.26], [-11.21, 4.31, 34.24], [-10.63, 6.13, 34.2], [-11.21, 4.39, 32.32], [-11.77, 2.35, 32.24], [-10.65, 6.21, 32.27], [-10.01, 1.58, 32.12], [-10.67, 6.21, 30.45], [-11.24, 4.05, 30.1], [-0.51, 0.41, 30.25], [-11.75, 2.11, 30.35], [-8.19, 1.42, 46.37], [-8.82, 5.82, 46.37], [-9.97, 1.89, 46.25], [-9.4, 3.72, 46.23], [-10.0, 2.01, 44.42], [-8.2, 1.17, 44.34], [-9.41, 3.8, 44.3], [-6.42, 0.45, 44.18], [-9.42, 3.87, 42.37], [-10.02, 1.82, 42.28], [-8.82, 5.69, 42.28], [-8.23, 1.06, 42.19], [-8.81, 5.79, 40.36], [-9.42, 3.74, 40.27], [-8.22, 1.16, 40.27], [-7.63, 2.98, 40.18], [-8.21, 1.26, 38.35], [-8.81, 5.66, 38.26], [-10.01, 1.79, 38.26], [-9.41, 3.61, 38.17], [-9.99, 1.89, 36.35], [-8.2, 1.13, 36.26], [-9.4, 3.71, 36.26], [-8.81, 5.53, 36.17], [-9.41, 3.79, 34.35], [-10.02, 1.71, 34.26], [-8.82, 5.61, 34.26], [-8.23, 0.98, 34.19], [-8.82, 5.69, 32.37], [-9.44, 3.56, 32.24], [-8.23, 1.06, 32.26], [-7.66, 2.89, 32.06], [-8.18, 1.01, 30.39], [-8.8, 5.61, 30.44], [-10.0, 1.48, 30.15], [-9.38, 3.34, 29.72]], "largest_force_eV_per_A": 0.057}, "run_times": ["structure search with the learned potential PET-MAD and D3 (276 atoms): 568 s on 16 vCPUs (AMD EPYC).", "r²SCAN+rVV10 potentials and edges of a bulk crystal in our DFT code, 2 runs (4 atoms): 6 s each on 16 vCPUs (AMD EPYC).", "HSE06 band edges of a bulk crystal in our DFT code, 2 runs (4 atoms): 6 to 11 s each on 16 vCPUs (AMD EPYC, Intel Xeon).", "r²SCAN+rVV10 relaxation of a slab in our DFT code, 3 runs (96 to 276 atoms): 145 to 3,951 s each on 16 vCPUs (Intel Xeon).", "r²SCAN+rVV10 single point of a slab in our DFT code, 3 runs (96 to 276 atoms): 155 to 538 s each on 16 vCPUs (Intel Xeon)."]}